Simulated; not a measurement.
{"formula": "Ta5CuS", "space_group": "F-43m", "property": "orbital make-up of the electronic states", "method": {"name": "r²SCAN, with Löwdin's projections of the states", "program": "our DFT code", "known_error": "In our tests on 61 crystals, our DFT code and VASP agreed within 0.05 eV on a centre and 1 point on a share nine times in ten, but another choice of orbitals often changes a share by 10 to 60% of itself, and typically moves a centre by 0.1 eV, or by 0.3 for an early metal's d and 0.7 for a metal's p."}, "notes": ["Our DFT code projects the states on free atoms' orbitals, made orthogonal by Löwdin's method, and our own script averages over energy, so counts and shares are approximate.", "A shell's centre is the mean energy of the middle 80% of its filled states, over all its element's atoms, and its marks are the means around their 10% and 90% points. Its count includes its share of the bonds, so a formally empty shell has one too.", "Energies are from the Fermi level, and states are counted down to −12 eV, or −17 for Ta 5d and S 3p. A shell may have gaps between its marks, so its centre is a mean and needn't be a level. Weight in a distant band can pull a mark far out, and the centre too.", "Densities of states are of both spins, and are converged to about 5%, except beside narrow peaks and in dips. Those at the Fermi level are averaged over about 0.1 eV, so beside a steep edge they take in its tail.", "The rest of the states lies in shells that aren't named, such as most elements' outer s, or in no orbital, as between the atoms. Most metals' empty p shells aren't projected on, so their neighbours' counts and shares take in part of that weight.", "These states are calculated without spin–orbit coupling, which would split Ta 5d."], "values": {"filled_shells": {"Ta 5d": {"electrons_per_atom": 4.1, "centre_eV": -2.36, "lower_mark_eV": -5.6, "upper_mark_eV": -0.6}, "Cu 3d": {"electrons_per_atom": 9.6, "centre_eV": -3.56, "lower_mark_eV": -4.2, "upper_mark_eV": -2.3}, "S 3p": {"electrons_per_atom": 4.3, "centre_eV": -6.91, "lower_mark_eV": -8.2, "upper_mark_eV": -3.8}}, "states_at_the_fermi_level_per_eV_per_atom": 0.37, "mean_states_per_eV_per_atom_in_ranges_from_the_fermi_level": {"−1.5 to 0 eV": 0.76, "−0.3 to 0 eV": 0.54, "0 to 0.3 eV": 0.48, "0 to 1.5 eV": 0.6}, "shares_at_the_fermi_level_percent": {"Ta 5d": 84, "Cu 3d": 3, "S 3p": 2, "the rest": 11}, "states_at_the_fermi_level_per_eV_per_atom_of_its_element": {"Ta 5d": 0.44, "Cu 3d": 0.08, "S 3p": 0.055}}, "structure": {"cell": {"a": 12.362}, "sites": [["Ta", "16e", 0.0812, 0.0812, 0.0812], ["Ta", "16e", 0.8615, 0.8615, 0.8615], ["Ta", "24f", 0.2849, 0, 0], ["Ta", "24g", 0.0482, 0.25, 0.25], ["Cu", "16e", 0.6473, 0.6473, 0.6473], ["S", "16e", 0.3785, 0.3785, 0.3785]], "relaxed_in": "r²SCAN", "starting_structure": "a guess, made by putting other elements into another crystal's structure, and relaxing or resizing it with learned potentials"}, "ground_state": {"method": "r²SCAN", "program": "our DFT code", "energy_above_hull_meV_per_atom": 18, "magnetic_order": "none"}, "notes_on_the_results": {"notes": ["Within 1.5 eV of the Fermi level the density of states, per eV and atom and averaged over about 0.1 eV, is highest (1.25) at −1.30 eV. It stays above half of that from −2.93 to −0.68 eV, which reaches beyond those 1.5 eV. Within 1.5 eV of the Fermi level it is lowest (0.37) at the Fermi level."]}, "run_times": {"this_property": ["Our DFT code, r²SCAN single point with density of states (28 atoms, 5×5×5 k-mesh, 9×9×9 k-mesh for the density of states): 2.0 min on 16 vCPUs (Intel Xeon)."]}}